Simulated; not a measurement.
{"material": "Pnma La₂TiO₅(001) on Pnnm InS(100)", "family": "junctions of semiconductors and insulators", "design": {"substrate": "InS", "film": "La2TiO5", "fit": 1}, "method": "One abrupt interface between two stoichiometric slabs in vacuum, at 0 K, with the film strained to the substrate. Indices are on the axes of each space group's standard setting. Each crystal was relaxed beforehand in r²SCAN+rVV10 in VASP. The learned potential PET-MAD ranked its faces and endings, and with D3 chose the arrangement, and but for magnetic metals and some other magnets set the film's thinning and inner displacements and each slab's far face, which DFT holds as they are. r²SCAN+rVV10 in our DFT code (PAW, 480 eV, dipole correction) relaxed up to 6 Å on each side of the interface, and the same atoms of each slab alone, for up to three pairs of endings. The values are those of the pair with the highest work of separation less the cost of its two cuts, which is the potential's less what the bare slabs gain in DFT. Band edges are those of the unstrained bulk crystals in HSE06, plus any spin–orbit shift from r²SCAN in VASP, lined up by the atoms' potentials in each slab's middle, and followed to the interface along any field there.", "check_against_measurements": {"summary": "The valence offsets were compared with published measurements on 103 pairs, whatever face was measured, and the conduction offsets on 40, many of them derived from measured gaps. They were 0.91 and 0.93 eV off (root mean square). Half of the valence offsets were within 0.38 eV, but 19 missed by over 1 eV, and the worst by 3.9 eV. Sorted afterwards, those with a face that is said to be made neutral by a partly filled plane, or with a warning of a field, did no better than predicting no change, and those with a gap of over 6 eV were about 1.2 eV off. The work and the dipole are unchecked. About a fifth of the library was added after this comparison: most of its magnets, ordered alloys and semimetals, every crystal of over 24 atoms, and those with Pr, Nd or a noble gas.", "properties": {"valence offset": {"bar": "missed, with a mean error in a change of 0.92 eV, against a bar of 0.35 and 1.76 for predicting no change", "least_change_taken_as_resolved": "0.95 eV"}, "conduction offset": {"bar": "missed, with a mean error in a change of 0.70 eV, against a bar of 0.35 and 1.42 for predicting no change", "least_change_taken_as_resolved": "0.95 eV"}}}, "warnings": ["Only those faces of La₂TiO₅ that have small cells were tried, so it may have one of lower energy.", "Nothing tests how far the two crystals would react in time, or whether this interface could be grown. Other faces, endings or oxygen contents can give very different values."], "caution": "Some of these results are doubtful; see the notes after them.", "substrate": {"formula": "InS", "space_group": "Pnnm", "lattice_lengths_A": [4.488, 10.7, 3.954], "face": "(100)", "cells_in_the_ending": 1, "outer_planes_before_relaxing": "S, In at 1.6 Å, S at 2.2 Å, In at 2.7 Å (the cut goes through a plane of S₂, and leaves it partly filled, with S)", "on_the_relaxed_bare_face": "each element's outermost atom lies at a depth of 0.0 Å for S and 1.3 Å for In", "hse06_gap_eV": 1.89, "r2scan_rvv10_gap_without_spin_orbit_coupling_eV": 1.48, "spin_orbit_coupling_included": true, "bare_ionisation_energy_eV": 7.3, "bare_electron_affinity_eV": 5.41}, "film": {"formula": "La2TiO5", "space_group": "Pnma", "lattice_lengths_A": [10.996, 3.919, 11.378], "face": "(001)", "cells_in_the_ending": 1, "outer_planes_before_relaxing": "O, La at 0.5 Å, O at 0.8 Å, TiO at 2.6 Å (the cut goes through a plane of TiO₂, and leaves it partly filled, with O)", "on_the_relaxed_bare_face": "each element's outermost atom lies at a depth of 0.0 Å for La, 0.0 Å for O and 1.9 Å for Ti", "note": "The lattice lengths are the unstrained crystal's, and the bare levels the strained film's.", "hse06_gap_eV": 5.09, "r2scan_rvv10_gap_without_spin_orbit_coupling_eV": 3.82, "spin_orbit_coupling_included": true, "bare_ionisation_energy_eV": 5.05, "bare_electron_affinity_eV": -0.05}, "fit": "1 cell of La₂TiO₅(001) on 1 of InS(100), with [010] along [001], in 42.3 Å² and 104 atoms; the film is strained by +0.9% and −2.7% in the plane and +0.9% along its normal", "values": {"valence_offset_eV": -0.64, "conduction_offset_eV": 2.57, "work_of_separation_J_per_m2": 1.34, "shortest_distance_across_A": 2.06, "interface_dipole_eV": -2.88, "alignment": "straddling (type I), with the lower conduction edge in InS and the higher valence edge in InS"}, "standard_errors": {"work_of_separation_J_per_m2": 0.06, "valence_offset_eV": 0.01, "conduction_offset_eV": 0.01, "interface_dipole_eV": 0.26}, "definitions": {"valence_offset_eV": "The film's valence edge less the substrate's.", "conduction_offset_eV": "The film's conduction edge less the substrate's.", "work_of_separation_J_per_m2": "The energy to part the interface into two relaxed slabs, with the film still strained.", "shortest_distance_across_A": "The shortest distance between an atom of the substrate and one of the film.", "interface_dipole_eV": "How far joining raises the film's levels against the substrate's, from where a common vacuum level puts them.", "standard_errors": "Rough allowances for tied endings, a field in a slab, charge in r²SCAN's bands or a semimetal's gap on the k-mesh. They aren't statistical, and leave out the method's own error."}, "search": ["the learned potential PET-MAD, with D3's dispersion, relaxed 48 placings of 3 pairs of endings, and has a work of separation of 1.34 J/m² for this one", "InS ends, before relaxing and in one cell of its face, in S, In at 1.6 Å, S at 2.2 Å, In at 2.7 Å (the cut goes through a plane of S₂, and leaves it partly filled, with S)", "La₂TiO₅ ends, before relaxing and in one cell of its face, in O, La at 0.5 Å, O at 0.8 Å, TiO at 2.6 Å (the cut goes through a plane of TiO₂, and leaves it partly filled, with O)"], "other_endings": ["in the same DFT with La₂TiO₅ ending in La, O at 0.3 Å, TiO₂ at 2.0 Å, O at 2.6 Å, which ranks 0.00 J/m² behind: valence offset −0.62 eV, conduction offset +2.59 eV, dipole −3.40 eV and work of separation 1.22 J/m², with a bare ionisation energy of 4.51 eV for La₂TiO₅ and O–In nearest across (its joined cell's furthest atom, of O, moved 2.28 Å; less sure, for a rearranged joined cell)", "in the same DFT with La₂TiO₅ ending in O, La at 0.3 Å, TiO₂ at 1.0 Å, O at 1.5 Å, which ranks 0.30 J/m² behind: valence offset −1.50 eV, conduction offset +1.71 eV, dipole −2.74 eV and work of separation 0.95 J/m², with a bare ionisation energy of 6.05 eV for La₂TiO₅ and O–In nearest across (its joined cell's furthest atom, of O, moved 1.52 Å; less sure, for a rearranged joined cell)", "another pair of endings ties with the first, in this ranking or in the potential's alone, so its values could have come first"], "bonding": "shortest distance across 2.06 Å (O–In, the film's atom first); contacts within 1.17 times their covalent radii and 0.7 Å of both atoms' shortest: O–In 2.4 per nm² at 2.06 Å, La–S 9.5 per nm² at 3.13–3.50 Å, La–In 2.4 per nm² at 3.86 Å", "structure": {"cell_A": [[3.954, 0.0, 0.0], [0.0, 10.7, 0.0], [0.0, 0.0, 61.44]], "symbols": "S In S In In S S In In S S In In S S In In S S In In S S In In S S In In S S In In S S In In S In S O La O O Ti O La O O La O Ti O O La O O La O O Ti O La O O La O Ti O O La O O La O O Ti O La O O La O Ti O O La O O La O O Ti O La O O La O Ti O O La O", "substrate_atoms": 40, "positions_from_the_learned_potential_A": [[0.0, 6.6, 6.6], [1.98, 6.92, 7.94], [1.98, 9.19, 9.09], [1.97, 4.71, 9.8], [0.0, 9.35, 10.64], [3.95, 3.4, 10.81], [0.01, 6.92, 11.46], [3.95, 1.15, 11.94], [1.98, 6.64, 13.07], [1.98, 1.64, 13.5], [1.98, 9.06, 13.67], [1.98, 4.07, 14.15], [0.0, 9.42, 15.27], [0.0, 3.71, 15.75], [0.0, 6.99, 15.92], [0.0, 1.28, 16.39], [1.98, 6.62, 17.52], [1.98, 1.64, 17.99], [1.98, 9.06, 18.16], [1.98, 4.07, 18.64], [0.0, 9.42, 19.76], [0.0, 3.71, 20.24], [0.0, 6.99, 20.4], [0.0, 1.28, 20.88], [1.98, 6.62, 22.0], [1.98, 1.64, 22.48], [1.98, 9.06, 22.65], [1.98, 4.07, 23.12], [0.0, 9.42, 24.25], [0.0, 3.69, 24.74], [0.0, 7.07, 25.06], [0.0, 1.24, 25.4], [1.98, 6.67, 26.61], [1.98, 1.52, 26.99], [1.98, 8.78, 27.94], [1.97, 3.99, 27.36], [0.0, 9.33, 29.51], [3.95, 3.83, 28.98], [3.95, 1.45, 30.17], [1.97, 2.23, 31.47], [1.96, 3.5, 54.36], [3.95, 2.5, 54.84], [1.98, 0.82, 54.44], [0.0, 1.64, 52.68], [1.98, 1.04, 52.67], [1.98, 10.16, 51.84], [0.0, 8.62, 51.6], [1.98, 7.36, 51.49], [1.98, 2.1, 50.99], [0.0, 3.35, 50.81], [1.98, 4.66, 50.12], [1.99, 6.4, 49.88], [0.0, 6.87, 49.83], [0.0, 9.76, 49.6], [1.98, 0.46, 49.21], [0.0, 1.99, 48.85], [1.98, 6.77, 48.04], [0.0, 8.26, 47.73], [1.98, 9.63, 47.28], [1.98, 1.84, 47.01], [3.95, 2.29, 46.98], [0.0, 3.95, 46.43], [1.98, 5.38, 45.96], [0.0, 6.72, 45.8], [0.0, 1.36, 45.33], [1.98, 0.03, 45.18], [0.0, 9.3, 44.7], [0.0, 7.64, 44.15], [1.98, 7.19, 44.12], [1.98, 4.27, 43.86], [0.0, 2.92, 43.41], [1.98, 1.42, 43.1], [0.0, 7.34, 42.29], [1.98, 5.85, 41.98], [0.0, 4.49, 41.53], [0.0, 1.57, 41.28], [1.98, 1.13, 41.24], [1.98, 10.17, 40.68], [0.0, 8.74, 40.22], [1.98, 7.41, 40.06], [1.98, 2.06, 39.59], [0.0, 3.38, 39.43], [1.98, 4.82, 38.98], [1.98, 6.48, 38.42], [0.0, 6.92, 38.39], [0.0, 9.84, 38.12], [1.98, 0.5, 37.67], [0.0, 2.0, 37.36], [1.98, 6.73, 36.55], [0.0, 8.28, 36.23], [1.98, 9.64, 35.81], [1.98, 1.98, 35.59], [0.01, 2.39, 35.53], [0.0, 4.15, 35.21], [1.98, 5.4, 34.5], [0.0, 6.81, 34.4], [0.0, 1.26, 34.07], [1.98, 0.12, 33.76], [0.0, 9.3, 33.12], [0.0, 7.58, 32.65], [1.98, 7.2, 32.64], [0.0, 7.58, 30.65], [1.98, 5.69, 30.83], [0.0, 5.37, 32.05]], "relaxed_positions_A": [[0.0, 6.6, 6.6], [1.98, 6.92, 7.94], [1.98, 9.19, 9.09], [1.97, 4.71, 9.8], [0.0, 9.35, 10.64], [3.95, 3.4, 10.81], [0.01, 6.92, 11.46], [3.95, 1.15, 11.94], [1.98, 6.64, 13.07], [1.98, 1.64, 13.5], [1.98, 9.06, 13.67], [1.98, 4.07, 14.15], [0.0, 9.42, 15.27], [0.0, 3.71, 15.75], [0.0, 6.99, 15.92], [0.0, 1.28, 16.39], [1.98, 6.62, 17.52], [1.98, 1.64, 17.99], [1.98, 9.06, 18.16], [1.98, 4.07, 18.64], [0.0, 9.42, 19.76], [0.0, 3.71, 20.24], [0.0, 6.99, 20.4], [0.0, 1.28, 20.88], [1.98, 6.62, 22.0], [1.98, 1.64, 22.48], [1.98, 9.06, 22.65], [1.98, 4.07, 23.12], [0.0, 9.42, 24.25], [0.0, 3.67, 24.72], [0.0, 7.05, 25.01], [0.0, 1.22, 25.43], [1.98, 6.68, 26.6], [1.98, 1.54, 26.98], [1.98, 8.82, 27.87], [1.98, 4.02, 27.41], [0.0, 9.28, 29.5], [3.95, 3.81, 29.0], [3.95, 1.39, 30.27], [1.98, 2.25, 31.5], [1.96, 3.54, 54.41], [3.95, 2.54, 54.89], [1.98, 0.85, 54.49], [0.0, 1.67, 52.73], [1.98, 1.08, 52.72], [1.98, 10.19, 51.89], [0.0, 8.66, 51.65], [1.98, 7.39, 51.54], [1.98, 2.13, 51.04], [0.0, 3.38, 50.86], [1.98, 4.69, 50.17], [1.99, 6.44, 49.93], [0.0, 6.9, 49.88], [0.0, 9.8, 49.65], [1.98, 0.5, 49.26], [0.0, 2.02, 48.9], [1.98, 6.8, 48.09], [0.0, 8.3, 47.78], [1.98, 9.66, 47.33], [1.98, 1.88, 47.06], [3.95, 2.32, 47.03], [0.0, 3.99, 46.48], [1.98, 5.42, 46.01], [0.0, 6.75, 45.85], [0.0, 1.4, 45.38], [1.98, 0.07, 45.22], [0.0, 9.34, 44.74], [0.0, 7.67, 44.2], [1.98, 7.23, 44.17], [1.98, 4.31, 43.91], [0.0, 2.95, 43.46], [1.98, 1.45, 43.15], [0.0, 7.38, 42.34], [1.98, 5.88, 42.03], [0.0, 4.52, 41.58], [0.0, 1.61, 41.33], [1.98, 1.16, 41.29], [1.98, 10.2, 40.73], [0.0, 8.77, 40.27], [1.98, 7.44, 40.11], [1.98, 2.09, 39.64], [0.0, 3.42, 39.48], [1.98, 4.85, 39.03], [1.98, 6.51, 38.47], [0.0, 6.96, 38.44], [0.0, 9.88, 38.17], [1.98, 0.53, 37.72], [0.0, 2.03, 37.41], [1.98, 6.76, 36.59], [0.0, 8.31, 36.31], [1.98, 9.66, 35.85], [1.98, 2.03, 35.62], [0.01, 2.42, 35.57], [0.0, 4.18, 35.19], [1.98, 5.45, 34.56], [0.0, 6.89, 34.4], [0.0, 1.27, 34.11], [1.98, 0.13, 33.81], [0.0, 9.36, 32.99], [0.0, 7.61, 32.66], [1.98, 7.25, 32.62], [0.0, 7.54, 30.6], [1.98, 5.69, 30.88], [0.0, 5.41, 32.09]], "largest_force_eV_per_A": 0.064}, "notes_on_the_results": {"warnings": ["InS's bare levels, and so the dipole, are those of its partly filled plane, and may be far from a real surface's. So may the line-up, where the crystals hardly bond.", "La₂TiO₅'s bare levels, and so the dipole, are those of its partly filled plane, and may be far from a real surface's. So may the line-up, where the crystals hardly bond.", "The joined cell has rearranged, moving an atom of O in La₂TiO₅ by 2.2 Å, and another search could end elsewhere.", "Alone, the slab of La₂TiO₅ has rearranged, moving an atom of O by 1.8 Å, much as in the joined cell. Its bare levels are that slab's, and the work is measured against it."]}, "run_times": ["structure search with the learned potential PET-MAD and D3 (104 atoms): 317 s on 16 vCPUs (AMD EPYC).", "r²SCAN+rVV10 potentials and edges of a bulk crystal in our DFT code, 2 runs (8 to 32 atoms): 9 to 10 s each on 16 vCPUs (AMD EPYC, Intel Xeon).", "HSE06 band edges of a bulk crystal in our DFT code (8 atoms): 8 s on 16 vCPUs (AMD EPYC).", "HSE06 band edges of a bulk crystal in our DFT code (32 atoms): 17 s on 60 vCPUs (AMD EPYC).", "r²SCAN+rVV10 relaxation of a slab in our DFT code, 7 runs (40 to 104 atoms): 78 to 610 s each on 16 vCPUs (Intel Xeon).", "r²SCAN+rVV10 single point of a slab in our DFT code, 7 runs (40 to 104 atoms): 26 to 301 s each on 16 vCPUs (Intel Xeon)."]}